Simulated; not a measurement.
{"material": "Fddd TiGe₂(010) on P4₂/ncm AuI(001)", "family": "metals on semiconductors and insulators", "design": {"substrate": "AuI", "film": "TiGe2", "fit": 1}, "method": "One abrupt interface between two stoichiometric slabs in vacuum, at 0 K, with the film strained to the substrate. Indices are on the axes of each space group's standard setting. Each crystal was relaxed beforehand in r²SCAN+rVV10 in VASP. The learned potential PET-MAD ranked its faces and endings, and with D3 chose the arrangement, and but for magnetic metals and some other magnets set the film's thinning and inner displacements and each slab's far face, which DFT holds as they are. r²SCAN+rVV10 in our DFT code (PAW, 480 eV, dipole correction) relaxed up to 6 Å on each side of the interface, and the same atoms of each slab alone, for up to three pairs of endings. The values are those of the pair with the highest work of separation less the cost of its two cuts, which is the potential's less what the bare slabs gain in DFT. Band edges are those of the unstrained bulk crystals in HSE06, plus any spin–orbit shift from r²SCAN in VASP, lined up by the atoms' potentials in each slab's middle, and followed to the interface along any field there.", "check_against_measurements": {"summary": "The barriers were compared with published measurements on 249 pairs, whatever face was measured and with a pair's two barriers related by its measured gap, and were 0.45 eV off for electrons and 0.53 for holes (root mean square), with the largest misses on wide gaps. Their differences between two substrates under one metal beat predicting none, though for electrons only narrowly without the gaps of over 5 eV, but those between two metals on one substrate didn't: they were 0.44 eV off against 0.38, though 70% of those measured at 0.2 eV or more had the right sign. The works were compared with those of 62 pairs, mostly from liquid drops on ceramics or glass and then raised by 28% (the median by which the solid metals' calculated surface energies exceed their liquids' measured surface tensions), and were 0.76 J/m² too high on average, most of all on nitrides, SiC and diamond, and their differences were worse than predicting none (1.04 against 0.54 J/m²). The dipole is unchecked. Where two metals' barriers were calculated to differ by 0.65 eV or more, the measured difference was typically a third of that, so a ranking of metals is the calculation's, and may not hold in real contacts. The 25 electron barriers that were calculated at 0.6 eV or less, with 1.5 eV or more for holes, were 0.5 eV too low on average. About a fifth of the library was added after this comparison: most of its magnets, ordered alloys and semimetals, every crystal of over 24 atoms, and those with Pr, Nd or a noble gas. Eleven electron barriers with those metals, seven of them Cr's, were then 0.77 eV off, or 0.43 without Cr on BN, which was 2.2 eV too low. Three more were stopped unfinished.", "properties": {"electron barrier": {"bar": "missed, with an error in a change of substrate of 0.63 eV, against a bar of 0.40 and 1.31 for predicting no change", "least_change_taken_as_resolved": "0.65 eV"}, "hole barrier": {"bar": "missed, with an error in a change of substrate of 0.80 eV, against a bar of 0.40 and 1.71 for predicting no change", "least_change_taken_as_resolved": "0.8 eV"}}, "failed": {"a barrier's change between two metals on one substrate": "an error of 0.44 eV, against a bar of 0.40 and 0.38 for predicting no change", "work of separation": "an error in a change of 1.04 J/m², against a bar of 0.45 and 0.54 for predicting no change"}}, "known_limit": "Against measurements of liquid metals on crystals with a gap, this method's works of separation did worse than predicting no change. They are those of ideal, clean faces, and can be many times the measured ones, above all on diamond, SiC and nitrides.", "warnings": ["Nothing tests whether the two crystals would react, or whether this interface could be grown. Other faces, endings or oxygen contents can give very different values."], "substrate": {"formula": "AuI", "space_group": "P4_2/ncm", "lattice_lengths_A": [4.278, 4.278, 13.999], "face": "(001)", "cells_in_the_ending": 1, "outer_planes_before_relaxing": "I, Au₂ at 2.1 Å", "hse06_gap_eV": 2.1, "r2scan_rvv10_gap_without_spin_orbit_coupling_eV": 1.67, "spin_orbit_coupling_included": true, "bare_ionisation_energy_eV": 5.13, "bare_electron_affinity_eV": 3.03}, "film": {"formula": "TiGe2", "space_group": "Fddd", "lattice_lengths_A": [5.016, 8.589, 8.74], "face": "(010)", "cells_in_the_ending": 1, "outer_planes_before_relaxing": "Ge, Ti at 0.7 Å, Ge at 1.4 Å, Ge at 2.1 Å", "note": "The lattice lengths are the unstrained crystal's, and the bare levels the strained film's.", "bare_work_function_eV": 4.59}, "fit": "5 cells of TiGe₂(010) on 6 of AuI(001), with [30-1] along [100], in 109.8 Å² and 162 atoms; the film is strained by +1.9% and −1.7% in the plane and +0.1% along its normal", "values": {"electron_barrier_eV": 1.28, "hole_barrier_eV": 0.83, "work_of_separation_J_per_m2": 0.31, "shortest_distance_across_A": 3.05, "interface_dipole_eV": 0.28}, "standard_errors": {}, "definitions": {"electron_barrier_eV": "The substrate's conduction edge less the Fermi level.", "hole_barrier_eV": "The Fermi level less the substrate's valence edge.", "work_of_separation_J_per_m2": "The energy to part the interface into two relaxed slabs, with the film still strained.", "shortest_distance_across_A": "The shortest distance between an atom of the substrate and one of the film.", "interface_dipole_eV": "How far joining raises the film's levels against the substrate's, from where a common vacuum level puts them."}, "search": ["the learned potential PET-MAD, with D3's dispersion, relaxed 32 placings, and has a work of separation of 0.41 J/m² for this one", "AuI ends, before relaxing and in one cell of its face, in I, Au₂ at 2.1 Å", "TiGe₂ ends, before relaxing and in one cell of its face, in Ge, Ti at 0.7 Å, Ge at 1.4 Å, Ge at 2.1 Å"], "other_endings": [], "bonding": "shortest distance across 3.05 Å (Ti–I, the film's atom first); contacts within 1.17 times their covalent radii and 0.7 Å of both atoms' shortest: Ti–I 0.9 per nm² at 3.05 Å", "structure": {"cell_A": [[-8.555, 0.0, 0.0], [-4.278, -12.833, 0.0], [0.0, 0.0, 46.08]], "symbols": "I Au Au I I Au Au I I Au Au I I Au Au I I Au Au I I Au Au I I Au Au I I Au Au I I Au Au I I Au Au I I Au Au I I Au Au I I Au Au I I Au Au I I Au Au I I Au Au I I Au Au I I Au Au I Ge Ti Ge Ge Ti Ge Ge Ti Ge Ge Ti Ge Ge Ti Ge Ge Ti Ge Ge Ti Ge Ge Ti Ge Ge Ti Ge Ge Ti Ge Ge Ti Ge Ge Ti Ge Ge Ti Ge Ge Ti Ge Ge Ti Ge Ge Ti Ge Ge Ti Ge Ge Ti Ge Ge Ti Ge Ge Ti Ge Ge Ti Ge Ge Ti Ge Ge Ti Ge Ge Ti Ge Ge Ti Ge Ge Ti Ge Ge Ti Ge Ge Ti Ge Ge Ti Ge Ge Ti Ge", "substrate_atoms": 72, "positions_from_the_learned_potential_A": [[-8.56, -6.41, 6.76], [-7.49, -7.48, 8.92], [-5.34, -5.35, 8.92], [-6.42, -8.56, 11.08], [-8.56, -6.42, 13.79], [-5.35, -7.49, 15.93], [-7.49, -5.35, 15.93], [-6.42, -8.56, 18.08], [-8.48, -6.47, 20.69], [-7.45, -7.5, 22.92], [-5.37, -5.29, 23.01], [-6.4, -8.44, 25.2], [-8.56, -2.13, 6.76], [-7.49, -3.21, 8.92], [-5.34, -1.07, 8.92], [-6.42, -4.28, 11.08], [-8.56, -2.14, 13.79], [-5.35, -3.21, 15.93], [-7.49, -1.07, 15.93], [-6.42, -4.28, 18.08], [-8.56, -2.15, 20.65], [-7.43, -3.07, 22.86], [-5.81, -0.67, 22.52], [-6.27, -3.87, 25.11], [-4.28, -6.41, 6.76], [-3.21, -7.48, 8.92], [-9.62, -5.35, 8.92], [-10.69, -8.56, 11.08], [-4.28, -6.42, 13.79], [-9.62, -7.49, 15.93], [-3.21, -5.35, 15.93], [-10.69, -8.56, 18.08], [-4.32, -6.45, 20.86], [-3.17, -7.44, 22.99], [-9.4, -5.34, 22.88], [-10.5, -8.38, 25.15], [-4.28, -2.13, 6.76], [-3.21, -3.21, 8.92], [-1.07, -1.07, 8.92], [-2.14, -4.28, 11.08], [-4.28, -2.14, 13.79], [-1.07, -3.21, 15.93], [-3.21, -1.07, 15.93], [-2.14, -4.28, 18.08], [-4.25, -2.19, 20.97], [-3.01, -3.4, 22.93], [-1.07, -1.12, 22.85], [-1.8, -4.32, 25.13], [-8.56, -10.69, 6.76], [-7.49, -11.76, 8.92], [-5.34, -9.62, 8.92], [-2.14, 0.0, 11.08], [-8.56, -10.69, 13.79], [-5.35, -11.76, 15.93], [-7.49, -9.62, 15.93], [-2.14, 0.0, 18.08], [-8.65, -10.65, 20.71], [-7.73, -11.79, 22.9], [-5.48, -9.69, 23.03], [-2.32, -0.14, 24.97], [-4.28, -10.69, 6.76], [-11.77, -11.76, 8.92], [-9.62, -9.62, 8.92], [-6.42, 0.0, 11.08], [-4.28, -10.69, 13.79], [-9.62, -11.76, 15.93], [-3.21, -9.62, 15.93], [-6.42, 0.0, 18.08], [-4.36, -10.74, 20.89], [-11.92, -11.65, 23.19], [-9.65, -9.56, 22.91], [-10.91, -12.36, 25.56], [-7.89, -8.94, 39.32], [-3.66, -8.95, 38.66], [-5.79, -10.26, 38.07], [-5.81, -7.69, 37.56], [-7.95, -8.97, 36.54], [-3.66, -8.96, 35.92], [-5.81, -10.25, 35.24], [-5.81, -7.68, 34.57], [-7.94, -8.97, 33.78], [-3.67, -8.97, 33.09], [-5.8, -10.25, 32.3], [-5.81, -7.69, 31.65], [-7.96, -8.97, 30.92], [-3.66, -8.95, 30.34], [-10.07, -7.68, 29.36], [-5.88, -7.64, 28.88], [-7.95, -9.03, 28.1], [-3.97, -9.12, 27.59], [-3.61, -6.38, 39.32], [-7.94, -6.38, 38.66], [-10.07, -7.69, 38.07], [-10.09, -5.12, 37.56], [-3.67, -6.4, 36.54], [-7.94, -6.4, 35.92], [-10.08, -7.68, 35.24], [-10.08, -5.12, 34.57], [-3.67, -6.4, 33.78], [-7.94, -6.4, 33.09], [-10.08, -7.68, 32.31], [-10.08, -5.12, 31.65], [-3.68, -6.4, 30.96], [-7.94, -6.4, 30.35], [-5.81, -5.09, 29.34], [-10.15, -5.1, 28.86], [-3.68, -6.5, 28.21], [-8.19, -6.5, 27.6], [-3.61, -1.24, 39.32], [-7.94, -1.25, 38.66], [-1.51, -2.56, 38.07], [-5.81, -12.82, 37.56], [-3.67, -1.27, 36.54], [-7.94, -1.26, 35.92], [-1.53, -2.55, 35.24], [-5.81, -12.82, 34.57], [-3.67, -1.27, 33.78], [-7.94, -1.27, 33.09], [-1.52, -2.55, 32.31], [-5.8, -12.82, 31.65], [-3.69, -1.27, 30.95], [-7.93, -1.26, 30.33], [-10.07, -12.79, 29.36], [-5.89, -12.77, 28.87], [-3.67, -1.34, 28.17], [-8.42, -1.43, 27.6], [-7.89, -3.81, 39.32], [-3.66, -3.81, 38.66], [-5.79, -5.12, 38.07], [-5.81, -2.55, 37.56], [-7.95, -3.83, 36.54], [-3.66, -3.83, 35.92], [-5.81, -5.11, 35.24], [-5.81, -2.55, 34.57], [-7.94, -3.84, 33.78], [-3.67, -3.83, 33.09], [-5.8, -5.11, 32.31], [-5.81, -2.55, 31.63], [-7.95, -3.84, 30.92], [-3.65, -3.82, 30.35], [-1.53, -2.56, 29.4], [-5.89, -2.49, 28.8], [-7.96, -3.94, 28.09], [-3.92, -3.95, 27.62], [-12.17, -11.51, 39.32], [-7.94, -11.51, 38.66], [-10.07, -12.82, 38.07], [-10.09, -10.25, 37.56], [-12.23, -11.53, 36.54], [-7.94, -11.53, 35.92], [-10.08, -12.81, 35.24], [-10.08, -10.25, 34.57], [-12.22, -11.54, 33.78], [-7.94, -11.53, 33.09], [-10.08, -12.81, 32.31], [-10.09, -10.25, 31.63], [-12.23, -11.54, 30.92], [-7.94, -11.53, 30.35], [-5.81, -10.24, 29.33], [-10.16, -10.21, 28.8], [-12.23, -11.65, 28.1], [-8.14, -11.61, 27.62]], "relaxed_positions_A": [[-8.56, -6.41, 6.76], [-7.49, -7.48, 8.92], [-5.34, -5.35, 8.92], [-6.42, -8.56, 11.08], [-8.56, -6.42, 13.79], [-5.35, -7.49, 15.93], [-7.49, -5.35, 15.93], [-6.42, -8.56, 18.08], [-8.45, -6.48, 20.65], [-7.44, -7.5, 22.89], [-5.37, -5.26, 22.96], [-6.34, -8.41, 25.12], [-8.56, -2.13, 6.76], [-7.49, -3.21, 8.92], [-5.34, -1.07, 8.92], [-6.42, -4.28, 11.08], [-8.56, -2.14, 13.79], [-5.35, -3.21, 15.93], [-7.49, -1.07, 15.93], [-6.42, -4.28, 18.08], [-8.6, -2.13, 20.63], [-7.43, -3.0, 22.84], [-5.76, -0.66, 22.5], [-6.22, -3.83, 25.03], [-4.28, -6.41, 6.76], [-3.21, -7.48, 8.92], [-9.62, -5.35, 8.92], [-10.69, -8.56, 11.08], [-4.28, -6.42, 13.79], [-9.62, -7.49, 15.93], [-3.21, -5.35, 15.93], [-10.69, -8.56, 18.08], [-4.31, -6.44, 20.86], [-3.1, -7.51, 22.9], [-9.37, -5.3, 22.8], [-10.47, -8.44, 25.05], [-4.28, -2.13, 6.76], [-3.21, -3.21, 8.92], [-1.07, -1.07, 8.92], [-2.14, -4.28, 11.08], [-4.28, -2.14, 13.79], [-1.07, -3.21, 15.93], [-3.21, -1.07, 15.93], [-2.14, -4.28, 18.08], [-4.25, -2.19, 20.92], [-3.02, -3.37, 22.9], [-1.09, -1.07, 22.83], [-1.82, -4.35, 25.03], [-8.56, -10.69, 6.76], [-7.49, -11.76, 8.92], [-5.34, -9.62, 8.92], [-2.14, 0.0, 11.08], [-8.56, -10.69, 13.79], [-5.35, -11.76, 15.93], [-7.49, -9.62, 15.93], [-2.14, 0.0, 18.08], [-8.57, -10.65, 20.65], [-7.7, -11.8, 22.87], [-5.43, -9.68, 23.0], [-2.31, -0.11, 24.95], [-4.28, -10.69, 6.76], [-11.77, -11.76, 8.92], [-9.62, -9.62, 8.92], [-6.42, 0.0, 11.08], [-4.28, -10.69, 13.79], [-9.62, -11.76, 15.93], [-3.21, -9.62, 15.93], [-6.42, 0.0, 18.08], [-4.31, -10.75, 20.87], [-11.86, -11.68, 23.19], [-9.62, -9.61, 22.84], [-10.92, -12.45, 25.58], [-7.92, -8.94, 39.41], [-3.69, -8.94, 38.74], [-5.82, -10.25, 38.15], [-5.83, -7.68, 37.65], [-7.97, -8.96, 36.63], [-3.69, -8.96, 36.01], [-5.83, -10.24, 35.33], [-5.83, -7.68, 34.66], [-7.97, -8.96, 33.87], [-3.69, -8.96, 33.18], [-5.83, -10.25, 32.35], [-5.84, -7.68, 31.72], [-7.98, -8.97, 31.0], [-3.68, -8.96, 30.39], [-10.09, -7.67, 29.41], [-5.9, -7.63, 28.84], [-7.97, -9.03, 28.22], [-3.94, -9.09, 27.61], [-3.64, -6.37, 39.41], [-7.97, -6.38, 38.74], [-10.09, -7.69, 38.15], [-10.11, -5.12, 37.65], [-3.7, -6.4, 36.63], [-7.96, -6.39, 36.01], [-10.11, -7.68, 35.33], [-10.11, -5.11, 34.66], [-3.69, -6.4, 33.87], [-7.97, -6.4, 33.18], [-10.11, -7.68, 32.36], [-10.1, -5.12, 31.72], [-3.7, -6.4, 31.03], [-7.96, -6.4, 30.39], [-5.81, -5.07, 29.39], [-10.17, -5.1, 28.82], [-3.7, -6.49, 28.28], [-8.17, -6.5, 27.61], [-3.64, -1.24, 39.41], [-7.97, -1.24, 38.74], [-1.54, -2.55, 38.15], [-5.83, -12.82, 37.65], [-3.7, -1.26, 36.63], [-7.96, -1.26, 36.01], [-1.55, -2.54, 35.33], [-5.83, -12.81, 34.66], [-3.69, -1.26, 33.87], [-7.97, -1.26, 33.18], [-1.55, -2.55, 32.36], [-5.83, -12.82, 31.72], [-3.71, -1.27, 31.02], [-7.95, -1.26, 30.36], [-10.09, -12.78, 29.42], [-5.89, -12.77, 28.86], [-3.69, -1.33, 28.26], [-8.39, -1.45, 27.6], [-7.92, -3.8, 39.41], [-3.69, -3.81, 38.74], [-5.82, -5.12, 38.15], [-5.83, -2.55, 37.65], [-7.97, -3.83, 36.63], [-3.69, -3.83, 36.01], [-5.83, -5.11, 35.33], [-5.83, -2.55, 34.66], [-7.97, -3.83, 33.87], [-3.69, -3.83, 33.18], [-5.83, -5.11, 32.36], [-5.84, -2.55, 31.71], [-7.97, -3.84, 31.0], [-3.67, -3.83, 30.4], [-1.54, -2.55, 29.45], [-5.93, -2.47, 28.74], [-7.98, -3.94, 28.21], [-3.9, -3.93, 27.65], [-12.2, -11.5, 39.41], [-7.97, -11.51, 38.74], [-10.09, -12.82, 38.15], [-10.11, -10.25, 37.65], [-12.25, -11.53, 36.63], [-7.96, -11.53, 36.01], [-10.11, -12.81, 35.33], [-10.11, -10.25, 34.66], [-12.25, -11.53, 33.87], [-7.97, -11.53, 33.18], [-10.11, -12.81, 32.36], [-10.11, -10.25, 31.71], [-12.25, -11.53, 31.0], [-7.97, -11.53, 30.4], [-5.81, -10.22, 29.39], [-10.18, -10.2, 28.76], [-12.25, -11.62, 28.19], [-8.11, -11.6, 27.64]], "largest_force_eV_per_A": 0.057}, "run_times": ["structure search with the learned potential PET-MAD and D3 (162 atoms): 225 s on 16 vCPUs (AMD EPYC).", "r²SCAN+rVV10 potentials and edges of a bulk crystal in our DFT code (8 atoms): 5 s on 16 vCPUs (AMD EPYC).", "HSE06 band edges of a bulk crystal in our DFT code (8 atoms): 18 s on 16 vCPUs (AMD EPYC).", "r²SCAN+rVV10 relaxation of a slab in our DFT code, 3 runs (72 to 162 atoms): 119 to 1,639 s each on 16 vCPUs (AMD EPYC, Intel Xeon).", "r²SCAN+rVV10 single point of a slab in our DFT code (162 atoms): 387 s on 60 vCPUs (AMD EPYC).", "r²SCAN+rVV10 single point of a slab in our DFT code, 2 runs (72 to 90 atoms): 97 to 117 s each on 16 vCPUs (AMD EPYC)."]}